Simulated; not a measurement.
{"property": "local vibrational modes of a defect", "host": "polar orthorhombic HfO₂", "formula": "HfO2", "defect": "an interstitial O paired with an interstitial O", "symbol": "O_i–O_i", "charge": "0", "space_group_of_the_host": "Pca2_1", "series": ["Local modes of an interstitial O paired with another defect, in polar orthorhombic HfO₂", "Local modes of O_i–O_i in polar orthorhombic HfO₂, by charge", "Local modes of O_i–O_i(0) across hosts"], "method": "Every value is calculated by DFT, and not measured, in the plane-wave PAW program VASP 6.6.1, and is in the meta-GGA r²SCAN unless it's under another method's name. The cell has 96 sites, on the lattice of r²SCAN in our DFT code, with one mean-value k-point, a cutoff of 500 eV and the PAW files Hf_sv_GW and O_GW_new. Each run began with a rough one in PBEsol. The form and spin that it starts from were the lowest at this charge in HSE06, in a search of many sites, shapes and spins in our DFT code, on an earlier build, in which this charge is stable for some Fermi levels. That leaves out states whose carrier spreads into the host's bands. Such a search misses a lower form in about 4% of cases. r²SCAN relaxed that start, and moved each light atom (O#1 and O#2) by ±0.02 Å along three axes. The other force constants began as the perfect supercell's in r²SCAN, with guessed springs for new bonds. Those that a local mode needs were then calculated, by further moves along it, until at least 95% of it lay along calculated moves. That analysis is by our own code. To compare methods, the screened hybrid HSE06 and the GGAs PBEsol and RPBE were each set to relax the defect in that cell, and to move it there along the highest of those modes, up to three (only the highest of a degenerate set), allowing for a small change in their shape. All keep that one lattice. Each method's own would change its values. There is no dispersion term, spin–orbit coupling, temperature or zero-point expansion of the lattice.", "lab_check": "For modes of heavier atoms, r²SCAN passed a check against 45 measured lines in semiconductors, with none in an oxide. It found no mode for one. Its harmonic values of the rest were 2.0% off on average and 9% at worst, and its changes between defects in one host were 8% off, with the right sign in 269 of the 270 that were over 3%. HSE06 was about 2% off, and PBEsol and RPBE 3 to 4% too low. Over both H and heavier atoms, 45 isotope shifts were 4.6% off. Most of the measured lines were read in abstracts, reviews and tables, and no mode in a gap of the host's bands was among them.", "known_error": "In 95 defects in oxides, nitrides and other crystals with wide gaps, a cell of about twice this size changed local modes by 0.5% on average and 2.6% at most, but for one that relaxed otherwise. A 2×2×2 k-mesh changed those of about 120 defects by 0.2% on average and 3% at most. Harder PAW files at 950 eV changed 115 defects' modes by 0.5% on average and 7% at most. Moving every atom changed three defects' by at most 0.2%. A mode near a band's edge can count as local in one cell and not in another, and one can be missed if it's weakly localised, above all in a gap, or if it lies mostly on a displaced neighbour. Under 1,000 cm⁻¹ HSE06's values, which come from its forces, are now and then rough. ", "definitions": "A local mode here lies outside the perfect crystal's phonon bands (over 1% above their top, or in a gap and 2.5% clear of them), and has at least 30% of its kinetic energy on the light atoms and their neighbours. The defect's other atoms may have modes of their own, which are given apart, and only where they were calculated and lie over 2% above the bands. The point group is that of the atoms within about 3 Å of the defect, to 0.05 Å. Modes that it makes degenerate are given as one, at their mean, since the cell's shape and its k-points can split them, and can lower the point group too. Wavenumbers are harmonic unless they're called anharmonic, and are for each element's commonest isotope. Whether a mode shows in infrared absorption or Raman scattering isn't calculated. A light atom's force constants and own wavenumbers are with every other atom held, along its three principal axes, and aren't lines of a spectrum. Its quartiles are those of the wavenumbers among which its kinetic energy along that axis is shared once all atoms move. Inside the host's bands these are rough, since they rest mostly on the perfect crystal's force constants, and are no sharp lines. A small v is a vacancy.", "structure_in_r²SCAN": {"shape": "One O lies 0.80 Å from a 3-fold site of O, with 1 O at 1.46 Å and 3 Hf at 2.09 to 2.67 Å. One O lies 0.82 Å from a 3-fold site of O, with 1 O at 1.46 Å and 3 Hf at 2.09 to 2.64 Å. Those two atoms are 2.74 Å apart. Of the host's other atoms, these have drawn apart: Hf–O from 2.14 to 2.96 Å and Hf–O from 2.14 to 2.92 Å.", "point_group": "C1", "atoms_Å": {"O#1": "0.000 0.000 0.000", "O#2": "2.612 -0.811 0.026", "O#3": "-0.333 -0.402 -1.360", "O#4": "2.275 -0.393 -1.333", "Hf#5": "-0.965 -1.852 0.012", "Hf#6": "1.791 1.114 0.046", "Hf#7": "4.464 -1.823 -0.021", "Hf#8": "2.085 -1.749 2.440", "Hf#9": "-0.563 0.922 2.443"}, "largest_force_left_eV/Å": 0.007}, "electrons_in_r²SCAN": {"net_spin_μB": 0, "least_gap_within_one_spin_at_the_k_point_eV": 4.26, "energies_of_other_net_spins_above_it_unrelaxed_eV": {"2 μB": 3.71}}, "top_of_the_host's_phonon_bands_in_r²SCAN": "786 cm⁻¹, from the force constants of a perfect cell of 144 sites. Those lack the long-range field of the longest longitudinal optical waves, which may lie higher, or in a gap. Without that field a gap among the optical bands can also close, and a mode in it then isn't listed.", "local_modes": [{"r²SCAN_wavenumber_cm⁻¹": 940, "degeneracy": 1, "lies": "19% above the host's phonon bands", "motion": "It mainly stretches O#3–O#1.", "shares_of_its_kinetic_energy": {"O#3": 0.56, "O#1": 0.41}, "moves_for_a_longest_of_1": {"O#1": "0.29 0.35 0.72", "O#2": "-0.04 0.05 -0.07", "O#3": "-0.14 0.08 -0.99", "O#4": "0.01 0.02 0.10"}, "changes_of_bonds_with_those_moves": {"O#1–O#3": 1.77, "O#1–Hf#5": 0.46, "O#1–Hf#6": -0.46, "O#1–Hf#9": -0.72, "O#2–O#4": -0.18}, "isotopes_in_r²SCAN": [{"change": "¹⁸O in place of ¹⁶O at O#1 and O#2", "wavenumber_cm⁻¹": 919, "shift_cm⁻¹": -21.1}, {"change": "¹⁸O in place of ¹⁶O at O#3", "wavenumber_cm⁻¹": 910, "shift_cm⁻¹": -29.8}], "by_method_cm⁻¹": {"r²SCAN": 940, "HSE06": 1048, "PBEsol": 909, "RPBE": 895}, "methods'_range_as_%_of_their_mean": 16.1}, {"r²SCAN_wavenumber_cm⁻¹": 927, "degeneracy": 1, "lies": "18% above the host's phonon bands", "motion": "It mainly stretches O#4–O#2.", "shares_of_its_kinetic_energy": {"O#4": 0.55, "O#2": 0.42}, "moves_for_a_longest_of_1": {"O#1": "0.01 0.02 0.09", "O#2": "0.30 -0.37 0.73", "O#3": "-0.01 0.00 -0.12", "O#4": "-0.16 -0.05 -0.99"}, "changes_of_bonds_with_those_moves": {"O#1–O#3": 0.2, "O#2–O#4": 1.79, "O#2–Hf#6": 0.47, "O#2–Hf#7": -0.43, "O#2–Hf#8": -0.74}, "isotopes_in_r²SCAN": [{"change": "¹⁸O in place of ¹⁶O at O#1 and O#2", "wavenumber_cm⁻¹": 906, "shift_cm⁻¹": -21.3}, {"change": "¹⁸O in place of ¹⁶O at O#4", "wavenumber_cm⁻¹": 899, "shift_cm⁻¹": -28.4}], "by_method_cm⁻¹": {"r²SCAN": 927, "HSE06": 1040, "PBEsol": 894, "RPBE": 880}, "methods'_range_as_%_of_their_mean": 17.1}], "light_atoms_in_r²SCAN": [{"atom": "O#1", "neighbours_Å": {"O#3": 1.457, "Hf#5": 2.088, "Hf#6": 2.11, "Hf#9": 2.671}, "principal_axes": [{"axis": "0.51 0.59 0.63", "force_constant_eV/Å²": 29.6, "own_wavenumber_cm⁻¹": 710, "quartiles_cm⁻¹": [410, 680, 940]}, {"axis": "0.44 0.45 -0.78", "force_constant_eV/Å²": 19.2, "own_wavenumber_cm⁻¹": 572, "quartiles_cm⁻¹": [470, 580, 660]}, {"axis": "0.74 -0.67 0.04", "force_constant_eV/Å²": 4.71, "own_wavenumber_cm⁻¹": 283, "quartiles_cm⁻¹": [250, 300, 300]}]}, {"atom": "O#2", "neighbours_Å": {"O#4": 1.461, "Hf#6": 2.093, "Hf#7": 2.111, "Hf#8": 2.643}, "principal_axes": [{"axis": "0.51 -0.60 0.62", "force_constant_eV/Å²": 29.6, "own_wavenumber_cm⁻¹": 709, "quartiles_cm⁻¹": [500, 680, 930]}, {"axis": "-0.46 0.42 0.78", "force_constant_eV/Å²": 18.6, "own_wavenumber_cm⁻¹": 562, "quartiles_cm⁻¹": [450, 580, 650]}, {"axis": "0.73 0.68 0.06", "force_constant_eV/Å²": 5.6, "own_wavenumber_cm⁻¹": 309, "quartiles_cm⁻¹": [260, 320, 340]}]}], "bonds_by_method_Å": {"O#1–O#3": {"r²SCAN": 1.457, "HSE06": 1.422, "PBEsol": 1.455, "RPBE": 1.471}, "O#2–O#4": {"r²SCAN": 1.461, "HSE06": 1.425, "PBEsol": 1.46, "RPBE": 1.475}}, "host_crystal": {"primitive_cell_Å": ["0.0000 5.0301 0.0000", "0.0000 0.0000 5.0588", "5.2461 0.0000 0.0000"], "supercell_matrices": {"96 sites": [[0, 0, 2], [1, 2, 0], [-2, 0, 1]]}}, "run_times": ["r²SCAN relaxation, force constants and local modes, in VASP, in the small cell (98 atoms): 2,093 s on 32 vCPUs (Intel Xeon).", "HSE06 relaxation and displacements, in VASP, in the small cell (98 atoms): 6,575 s on 32 vCPUs (AMD EPYC).", "PBEsol relaxation and displacements, in VASP, in the small cell (98 atoms): 1,410 s on 16 vCPUs (AMD EPYC).", "RPBE relaxation and displacements, in VASP, in the small cell (98 atoms): 1,869 s on 16 vCPUs (AMD EPYC).", "r²SCAN single point at another spin, in VASP, in the small cell (98 atoms): 304 s on 32 vCPUs (Intel Xeon)."]}